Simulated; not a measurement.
{"formula": "Y3Au4", "space_group": "R-3", "property": "plasma frequency and Fermi velocity", "method": {"name": "r²SCAN", "program": "The DFT code and BoltzTraP2 26.3.1", "known_error": "In our tests on 28 metals, its plasma frequencies missed the measured ones by 13% in the median and were mostly too high, most of all in the magnets Fe and FeSn, at 1.7 and 2.6 times the measured."}, "notes": ["BoltzTraP2 interpolated the bands from 2838 irreducible k-points. The sums over the Fermi surface are at 300 K, without spin–orbit coupling. The plasma frequency is Drude's, unscreened. All electrons are taken to have one mean free path λ, which isn't calculated. Correlations that make electrons heavier are left out."], "values": {"plasma_frequency_eV": 2.32, "rms_fermi_velocity_1e5_m_per_s": 3.14, "resistivity_times_mean_free_path_1e-16_ohm_m2": 31.8, "lowest_plasma_frequency_eV": 2.26, "highest_plasma_frequency_eV": 2.43, "resistivity_times_mean_free_path_along_best_axis_1e-16_ohm_m2": 27.1, "resistivity_times_mean_free_path_along_worst_axis_1e-16_ohm_m2": 34.8}, "structure": {"cell": {"a": 13.433, "c": 6.005}, "sites": [["Y", "18f", 0.0428, 0.2139, 0.2269], ["Au", "3a", 0, 0, 0], ["Au", "3b", 0, 0, 0.5], ["Au", "18f", 0.0552, 0.2728, 0.7094]], "relaxed_in": "r²SCAN", "starting_structure": "a guess, made by putting other elements into another crystal's structure, and relaxing or resizing it with learned potentials"}, "ground_state": {"method": "r²SCAN", "program": "dft", "energy_above_hull_meV_per_atom": 10, "magnetic_order": "none"}, "notes_on_the_results": {"notes": ["The plasma frequency is 2.26 eV in the ab plane and 2.43 along c, with a root mean square of 2.32. On their own k-mesh, these sums have 0.46 states per eV and atom at the Fermi level.", "The resistivity times λ is 34.8 × 10⁻¹⁶ Ω m² in the ab plane and 27.1 along c, with a harmonic mean of 31.8."]}, "run_times": {"this_property": ["r²SCAN single point with band energies, 13 runs (14 atoms, 175 k-points): from 11 s (bands at 58 k-points) to 53 s (bands at 709 k-points) on 16 vCPUs (AMD EPYC), summing to 8.5 min.", "BoltzTraP2, band interpolation and Boltzmann transport, 5 runs (14 atoms, 7 bands): from 2 s (58 irreducible k-points) to 44 s (2,838 irreducible k-points) on 4 vCPUs (AMD EPYC), summing to 58 s.", "Together these used 2.3 vCPU-hours."]}}